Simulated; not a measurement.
{"formula": "Fe4Co8AlSi3", "space_group": "R-3m", "property": "plasma frequency and Fermi velocity", "method": {"name": "r²SCAN", "program": "The DFT code and BoltzTraP2 26.3.1", "known_error": "In our tests on 28 metals, its plasma frequencies missed the measured ones by 13% in the median and were mostly too high, most of all in the magnets Fe and FeSn, at 1.7 and 2.6 times the measured."}, "notes": ["BoltzTraP2 interpolated the bands from 2475 irreducible k-points. The sums over the Fermi surface are at 300 K, without spin–orbit coupling. The plasma frequency is Drude's, unscreened. All electrons are taken to have one mean free path λ, which isn't calculated. Correlations that make electrons heavier are left out.", "These are the figures of the magnetic order that is given, and can change much with that order.", "The remaining notes are on the crystal's structure and ground state.", "r²SCAN can give a metal moments that are too large, or that the real one lacks, and can choose the wrong order."], "values": {"plasma_frequency_eV": 5.56, "rms_fermi_velocity_1e5_m_per_s": 9.35, "resistivity_times_mean_free_path_1e-16_ohm_m2": 15.1, "lowest_plasma_frequency_eV": 5.01, "highest_plasma_frequency_eV": 5.82, "resistivity_times_mean_free_path_along_best_axis_1e-16_ohm_m2": 13.7, "resistivity_times_mean_free_path_along_worst_axis_1e-16_ohm_m2": 19.3, "spin_polarisation_of_current_percent": 100}, "structure": {"cell": {"a": 3.97, "c": 38.879}, "sites": [["Fe", "6c", 0, 0, 0.1253], ["Fe", "6c", 0, 0, 0.375], ["Co", "6c", 0, 0, 0.0641], ["Co", "6c", 0, 0, 0.1875], ["Co", "6c", 0, 0, 0.3113], ["Co", "6c", 0, 0, 0.438], ["Al", "3a", 0, 0, 0], ["Si", "3b", 0, 0, 0.5], ["Si", "6c", 0, 0, 0.2499]], "relaxed_in": "r²SCAN", "starting_structure": "a guess, made by putting other elements into another crystal's structure, and relaxing or resizing it with learned potentials"}, "ground_state": {"method": "r²SCAN", "program": "dft", "energy_above_hull_meV_per_atom": 0, "magnetic_order": "ferromagnetic"}, "notes_on_the_results": {"notes": ["The plasma frequency is 5.82 eV in the ab plane and 5.01 along c, with a root mean square of 5.56.", "The resistivity times λ is 13.7 × 10⁻¹⁶ Ω m² in the ab plane and 19.3 along c, with a harmonic mean of 15.1.", "The mean plasma frequency is 5.56 eV for the majority spin and 0.03 eV for the minority spin, which add in squares. In these sums the two spins have 0.15 and 0.00 states per eV and atom. With one relaxation time, the current's spin polarisation is 100%, in favour of the majority spin."]}, "run_times": {"this_property": ["r²SCAN single point with band energies, 25 runs (16 atoms, 1,352 k-points, spin-polarised): from 45 s (bands at 49 k-points) to 3.9 min (bands at 275 k-points) on 16 vCPUs, summing to 29 min.", "BoltzTraP2, band interpolation and Boltzmann transport, 5 runs (16 atoms, 13 bands): from 16 s (49 irreducible k-points) to 59 s (2,475 irreducible k-points) on 4 vCPUs (Intel Xeon), summing to 2.6 min.", "Together these used 7.9 vCPU-hours."]}}